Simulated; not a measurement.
{"series": "Wet etching by water, helped by F⁻, with 3 further water molecules: Si–OSiH₃, with OSiH₃ or CH₃ on the centre", "what_changes": "the number of CH₃ groups on the centre", "about": "These values are gathered from the members' own records, and the series may have further members that aren't given here. A pair of members is compared in the methods that have both. The methods disagree on it if two put it in opposite orders, each by more than any stated margin, and it's otherwise too close to tell if one is within that margin. Signs are counted likewise. A percentage is null where the mean size is within the margin. Agreement between methods doesn't show that they're right.", "quantities": [{"quantity": "the free-energy barrier at 25 °C, in kJ/mol, as the largest rise from the separate reactants, their complex or an intermediate", "methods_and_checks": ["Each cluster is a free molecule, whose name gives the bond that breaks after a dash, or as atoms 1 and 2 of its SMILES, and one step's rate isn't a film's etch rate. The functionals' values are def2-TZVPD single points by PySCF 2.15.1, in SMD water unless another continuum is named, on B3LYP-D4's structures, which a learned potential proposed, and with B3LYP-D4's vibrations. Any CCSD(T) is Psi4 1.11's DLPNO, with MP2's correction to the basis limit and ωB97M-V's solvation. The separate reactants are the cluster alone, and the etchant with its waters, each at 1 mol/L but for water, which is pure. Every method's barrier is along the path whose top is the lowest found by ωB97M-V, though it may start from a minimum beside that path, and every method's highest free energy is on that same path, which needn't be the lowest by the other methods. These calculations missed their check against measurements. ωB97M-V's barriers are 13 kJ/mol (17%) off on average for molecules in water, and order 49 of 53 clearly different pairs rightly, but its differences are about as far off as the measured ones are large. Against films' etch rates it's 27 kJ/mol (30%) off for Si, Ge and their compounds, and 44 (54%) too low for metals' oxides. It orders only 24 of 35 clear pairs of films rightly, and wrongly makes nitride faster than silica in dilute HF, and Ge slower than Si in H₂O₂.", "Water's own path also runs in such a bath, so a barrier above water's doesn't mean that this etchant slows the step."], "members": [{"member": "Si(OSiH₃)₂(CH₃)–OSiH₃", "note": "Associative.", "ωB97M-V": 110.7, "PBE0-D3(BJ)": 106.2, "r²SCAN-D4": 96.0, "LC-ωPBE-D3(BJ)": 112.6, "ωB97M-V in C-PCM": 101.8}, {"member": "Si(CH₃)₃–OSiH₃", "note": "Direct.", "ωB97M-V": 131.6, "PBE0-D3(BJ)": 133.0, "r²SCAN-D4": 127.0, "LC-ωPBE-D3(BJ)": 138.3, "ωB97M-V in C-PCM": 125.3}], "agreement": {"margin": 4.0, "all methods": {"on_each_member's_sign": {"agree": 2, "disagree": 0}, "on_each_pair's_order": {"agree": 1, "disagree": 0}}, "PBE0-D3(BJ) against ωB97M-V": {"on_each_member's_sign": {"agree": 2, "disagree": 0}, "on_each_pair's_order": {"agree": 1, "disagree": 0}, "mean_difference": -1.55, "mean_absolute_difference_as_percent_of_the_mean_size": 2.4, "mean_absolute_difference_in_changes_between_members_as_percent_of_their_mean_size": 28.2}, "r²SCAN-D4 against ωB97M-V": {"on_each_member's_sign": {"agree": 2, "disagree": 0}, "on_each_pair's_order": {"agree": 1, "disagree": 0}, "mean_difference": -9.65, "mean_absolute_difference_as_percent_of_the_mean_size": 8.0, "mean_absolute_difference_in_changes_between_members_as_percent_of_their_mean_size": 48.3}, "LC-ωPBE-D3(BJ) against ωB97M-V": {"on_each_member's_sign": {"agree": 2, "disagree": 0}, "on_each_pair's_order": {"agree": 1, "disagree": 0}, "mean_difference": 4.3, "mean_absolute_difference_as_percent_of_the_mean_size": 3.5, "mean_absolute_difference_in_changes_between_members_as_percent_of_their_mean_size": 23.0}, "ωB97M-V in C-PCM against ωB97M-V": {"on_each_member's_sign": {"agree": 2, "disagree": 0}, "on_each_pair's_order": {"agree": 1, "disagree": 0}, "mean_difference": -7.6, "mean_absolute_difference_as_percent_of_the_mean_size": 6.3, "mean_absolute_difference_in_changes_between_members_as_percent_of_their_mean_size": 12.4}}}, {"quantity": "the path's highest free energy above the separate reactants at 25 °C, in kJ/mol", "methods_and_checks": ["Each cluster is a free molecule, whose name gives the bond that breaks after a dash, or as atoms 1 and 2 of its SMILES, and one step's rate isn't a film's etch rate. The functionals' values are def2-TZVPD single points by PySCF 2.15.1, in SMD water unless another continuum is named, on B3LYP-D4's structures, which a learned potential proposed, and with B3LYP-D4's vibrations. Any CCSD(T) is Psi4 1.11's DLPNO, with MP2's correction to the basis limit and ωB97M-V's solvation. The separate reactants are the cluster alone, and the etchant with its waters, each at 1 mol/L but for water, which is pure. Every method's barrier is along the path whose top is the lowest found by ωB97M-V, though it may start from a minimum beside that path, and every method's highest free energy is on that same path, which needn't be the lowest by the other methods. These calculations missed their check against measurements. ωB97M-V's barriers are 13 kJ/mol (17%) off on average for molecules in water, and order 49 of 53 clearly different pairs rightly, but its differences are about as far off as the measured ones are large. Against films' etch rates it's 27 kJ/mol (30%) off for Si, Ge and their compounds, and 44 (54%) too low for metals' oxides. It orders only 24 of 35 clear pairs of films rightly, and wrongly makes nitride faster than silica in dilute HF, and Ge slower than Si in H₂O₂.", "Water's own path also runs in such a bath, so a barrier above water's doesn't mean that this etchant slows the step."], "members": [{"member": "Si(OSiH₃)₂(CH₃)–OSiH₃", "ωB97M-V": 110.7, "PBE0-D3(BJ)": 106.2, "r²SCAN-D4": 96.0, "LC-ωPBE-D3(BJ)": 112.6, "ωB97M-V in C-PCM": 101.8}, {"member": "Si(CH₃)₃–OSiH₃", "ωB97M-V": 131.6, "PBE0-D3(BJ)": 133.0, "r²SCAN-D4": 127.0, "LC-ωPBE-D3(BJ)": 138.3, "ωB97M-V in C-PCM": 125.3}], "agreement": {"margin": 4.0, "all methods": {"on_each_member's_sign": {"agree": 2, "disagree": 0}, "on_each_pair's_order": {"agree": 1, "disagree": 0}}, "PBE0-D3(BJ) against ωB97M-V": {"on_each_member's_sign": {"agree": 2, "disagree": 0}, "on_each_pair's_order": {"agree": 1, "disagree": 0}, "mean_difference": -1.55, "mean_absolute_difference_as_percent_of_the_mean_size": 2.4, "mean_absolute_difference_in_changes_between_members_as_percent_of_their_mean_size": 28.2}, "r²SCAN-D4 against ωB97M-V": {"on_each_member's_sign": {"agree": 2, "disagree": 0}, "on_each_pair's_order": {"agree": 1, "disagree": 0}, "mean_difference": -9.65, "mean_absolute_difference_as_percent_of_the_mean_size": 8.0, "mean_absolute_difference_in_changes_between_members_as_percent_of_their_mean_size": 48.3}, "LC-ωPBE-D3(BJ) against ωB97M-V": {"on_each_member's_sign": {"agree": 2, "disagree": 0}, "on_each_pair's_order": {"agree": 1, "disagree": 0}, "mean_difference": 4.3, "mean_absolute_difference_as_percent_of_the_mean_size": 3.5, "mean_absolute_difference_in_changes_between_members_as_percent_of_their_mean_size": 23.0}, "ωB97M-V in C-PCM against ωB97M-V": {"on_each_member's_sign": {"agree": 2, "disagree": 0}, "on_each_pair's_order": {"agree": 1, "disagree": 0}, "mean_difference": -7.6, "mean_absolute_difference_as_percent_of_the_mean_size": 6.3, "mean_absolute_difference_in_changes_between_members_as_percent_of_their_mean_size": 12.4}}}]}